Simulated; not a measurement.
{"formula": "KAl(CO3)2", "space_group": "R-3", "property": "effective masses", "method": {"name": "r²SCAN without spin–orbit coupling or phonons, as the bare bands' conductivity masses, averaged over each edge's carriers at 300 K", "program": "The DFT code and BoltzTraP2 26.3.1", "known_error": "We have no test on bands as narrow as its holes', whose masses depend strongly on the functional, and whose real carriers often hop as small polarons, while in our tests the electrons' masses of 12 semiconductors were 8% off HSE06's."}, "notes": ["A carrier's mass is the harmonic mean over directions.", "The distance to the next band is the least at one k-point, among the states within 0.1 eV of the edge.", "Values are capped at 50 mₑ. A heavier mass is only rough, and the interpolation's noise can make it far too light.", "Coordinates of k are in the reciprocal axes of the conventional cell.", "The remaining notes are on the crystal's structure and ground state.", "The gap in r²SCAN is typically 20 to 30% too narrow, by our tests."], "values": {"electron_mass_mₑ": 1.3, "electron_masses_by_direction_mₑ": {"in the ab plane": 1.2, "along c": 2.0}, "electron_density_of_states_mass_mₑ": 1.3, "effective_density_of_conduction_states_at_300_K_per_cm3": 3.9e+19, "conduction_bottom_at": "zone-boundary point k = (0, 0, 1.5)", "distance_to_the_next_conduction_band_eV": 0.5, "hole_mass_mₑ": 8.6, "hole_masses_by_direction_mₑ": {"in the ab plane": 5.9, "along c": "over 50"}, "hole_density_of_states_mass_mₑ": 19, "effective_density_of_valence_states_at_300_K_per_cm3": 2.1e+21, "valence_top_at": "zone-boundary point k = (0, 0.5, 1)", "distance_to_the_next_valence_band_eV": 0.0}, "structure": {"cell": {"a": 4.702, "c": 17.836}, "sites": [["K", "3a", 0, 0, 0], ["Al", "3b", 0, 0, 0.5], ["C", "6c", 0, 0, 0.2261], ["O", "18f", 0.0339, 0.4325, 0.8949]], "relaxed_in": "r²SCAN", "starting_structure": "a guess, made by putting other elements into another crystal's structure, and relaxing or resizing it with learned potentials"}, "ground_state": {"method": "r²SCAN", "program": "dft", "energy_above_hull_meV_per_atom": 0, "magnetic_order": "none"}, "notes_on_the_results": {"notes": ["Holes, whose edge lies at the zone-boundary point k = (0, 0.5, 1): 5.94 mₑ in the ab plane and 99 along c, with a harmonic mean of 8.64. Their density-of-states mass, with all bands and valleys, is 18.9 mₑ. At the edge's own wavevector, the next band lies 0.06 eV lower. Among the states within 0.1 eV of the edge, that vertical distance falls to zero."]}, "run_times": {"this_property": ["r²SCAN single point with band energies, 2 runs (10 atoms, 81 k-points): 7 s (bands at 48 k-points) and 10 s (bands at 86 k-points) on 4 vCPUs (Intel Xeon).", "r²SCAN single point with band energies, 3 runs (10 atoms, 81 k-points): from 4 s (bands at 299 k-points) to 8 s (bands at 320 k-points) on 16 vCPUs, summing to 16 s.", "BoltzTraP2, band interpolation and Boltzmann transport (10 atoms, 3 bands, 393 irreducible k-points): 8 s on 4 vCPUs (AMD EPYC).", "Together these used 5.9 vCPU-minutes."]}}